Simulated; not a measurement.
{"formula": "Ba4InNbO8", "space_group": "Cmmm", "property": "Bader charges", "method": {"name": "r²SCAN, with Bader's analysis of the density", "program": "our DFT code", "known_error": "In our tests on over 100 crystals, our DFT code's and VASP's mean charges of an element differed by 0.01 e in the median, and by about 0.3 e at most, in perchlorates, where our DFT code's match a calculation with all the electrons."}, "notes": ["Sites are numbered by element in the order of the structure's list, and are given only where an element's atoms differ by 0.05 e or more.", "A Bader charge is not an oxidation state: in a salt it's usually smaller, and in an alloy it also counts how the atoms share the space.", "Our own script averages the atoms' charges, and gives any maximum of the density on a bond between two like atoms of a non-metal or metalloid to those atoms.", "The remaining notes are on the crystal's structure and ground state.", "In a wide-gap oxide of Ti, V, Nb, Ta, Mo or W, the gap in r²SCAN is typically 0 to 15% below the measured edge of absorption, by our tests."], "structure": {"cell": {"a": 5.885, "b": 13.357, "c": 5.899}, "sites": [["Ba", "4i", 0, 0.3535, 0], ["Ba", "4j", 0, 0.1455, 0.5], ["In", "2a", 0, 0, 0], ["Nb", "2c", 0.5, 0, 0.5], ["O", "4i", 0, 0.161, 0], ["O", "4j", 0, 0.3482, 0.5], ["O", "8o", 0.261, 0, 0.2637]], "relaxed_in": "r²SCAN", "starting_structure": "a guess, made by putting other elements into another crystal's structure, and relaxing or resizing it with learned potentials"}, "values": {"mean_charges_e": {"Ba": 1.55, "In": 1.92, "Nb": 2.82, "O": -1.37}, "charges_of_unlike_sites_e": {"O1": -1.41, "O2": -1.38, "O3": -1.34}, "mean_basin_volumes_Å3": {"Ba": 23.9, "In": 11.2, "Nb": 8.7, "O": 14.5}}, "ground_state": {"method": "r²SCAN", "program": "our DFT code", "energy_above_hull_meV_per_atom": 0, "magnetic_order": "none"}, "run_times": {"this_property": ["Our DFT code, r²SCAN single point with Bader charges (14 atoms, 200 k-points): 20 s on 4 vCPUs (AMD EPYC)."]}}